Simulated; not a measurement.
{"material": "Pm-3n W(100) on Pbcn CaNb₂O₆(010)", "family": "metals on semiconductors and insulators", "design": {"substrate": "CaNb2O6", "film": "W Pm-3n", "fit": 1}, "method": "One abrupt interface between two stoichiometric slabs in vacuum, at 0 K, with the film strained to the substrate. Indices are on the axes of each space group's standard setting. Each crystal was relaxed beforehand in r²SCAN+rVV10 in VASP. The learned potential PET-MAD ranked its faces and endings, and with D3 chose the arrangement, and but for magnetic metals and some other magnets set the film's thinning and inner displacements and each slab's far face, which DFT holds as they are. r²SCAN+rVV10 in our DFT code (PAW, 480 eV, dipole correction) relaxed up to 6 Å on each side of the interface, and the same atoms of each slab alone, for up to three pairs of endings. The values are those of the pair with the highest work of separation less the cost of its two cuts, which is the potential's less what the bare slabs gain in DFT. Band edges are those of the unstrained bulk crystals in HSE06, plus any spin–orbit shift from r²SCAN in VASP, lined up by the atoms' potentials in each slab's middle, and followed to the interface along any field there.", "check_against_measurements": {"summary": "The barriers were compared with published measurements on 249 pairs, whatever face was measured and with a pair's two barriers related by its measured gap, and were 0.45 eV off for electrons and 0.53 for holes (root mean square), with the largest misses on wide gaps. Their differences between two substrates under one metal beat predicting none, though for electrons only narrowly without the gaps of over 5 eV, but those between two metals on one substrate didn't: they were 0.44 eV off against 0.38, though 70% of those measured at 0.2 eV or more had the right sign. The works were compared with those of 62 pairs, mostly from liquid drops on ceramics or glass and then raised by 28% (the median by which the solid metals' calculated surface energies exceed their liquids' measured surface tensions), and were 0.76 J/m² too high on average, most of all on nitrides, SiC and diamond, and their differences were worse than predicting none (1.04 against 0.54 J/m²). The dipole is unchecked. Where two metals' barriers were calculated to differ by 0.65 eV or more, the measured difference was typically a third of that, so a ranking of metals is the calculation's, and may not hold in real contacts. The 25 electron barriers that were calculated at 0.6 eV or less, with 1.5 eV or more for holes, were 0.5 eV too low on average. About a fifth of the library was added after this comparison: most of its magnets, ordered alloys and semimetals, every crystal of over 24 atoms, and those with Pr, Nd or a noble gas. Eleven electron barriers with those metals, seven of them Cr's, were then 0.77 eV off, or 0.43 without Cr on BN, which was 2.2 eV too low. Three more were stopped unfinished.", "properties": {"electron barrier": {"bar": "missed, with an error in a change of substrate of 0.63 eV, against a bar of 0.40 and 1.31 for predicting no change", "least_change_taken_as_resolved": "0.65 eV"}, "hole barrier": {"bar": "missed, with an error in a change of substrate of 0.80 eV, against a bar of 0.40 and 1.71 for predicting no change", "least_change_taken_as_resolved": "0.8 eV"}}, "failed": {"a barrier's change between two metals on one substrate": "an error of 0.44 eV, against a bar of 0.40 and 0.38 for predicting no change", "work of separation": "an error in a change of 1.04 J/m², against a bar of 0.45 and 0.54 for predicting no change"}}, "known_limit": "Against measurements of liquid metals on crystals with a gap, this method's works of separation did worse than predicting no change. They are those of ideal, clean faces, and can be many times the measured ones, above all on diamond, SiC and nitrides.", "warnings": ["Only those faces of CaNb₂O₆ that have small cells were tried, so it may have one of lower energy.", "Nothing tests how far the two crystals would react in time, or whether this interface could be grown. Other faces, endings or oxygen contents can give very different values."], "substrate": {"formula": "CaNb2O6", "space_group": "Pbcn", "lattice_lengths_A": [14.981, 5.737, 5.206], "face": "(010)", "cells_in_the_ending": 1, "outer_planes_before_relaxing": "O₄, Nb₂O₂ at 0.5 Å, Ca₂ at 1.0 Å, Nb₂O₂ at 1.5 Å", "on_the_relaxed_bare_face": "each element's outermost atom lies at a depth of 0.0 Å for O, 1.0 Å for Ca and 1.0 Å for Nb", "hse06_gap_eV": 5.28, "r2scan_rvv10_gap_without_spin_orbit_coupling_eV": 4.18, "spin_orbit_coupling_included": true, "bare_ionisation_energy_eV": 8.63, "bare_electron_affinity_eV": 3.35}, "film": {"formula": "W", "space_group": "Pm-3n", "lattice_lengths_A": [5.037, 5.037, 5.037], "face": "(100)", "cells_in_the_ending": 1, "outer_planes_before_relaxing": "W₃, W at 1.3 Å, W₃ at 2.5 Å", "note": "The lattice lengths are the unstrained crystal's, and the bare levels the strained film's.", "bare_work_function_eV": 5.05}, "fit": "3 cells of W(100) on 1 of CaNb₂O₆(010), with [010] along [001], in 78.0 Å² and 186 atoms; the film is strained by +3.4% and −0.9% in the plane and −0.5% along its normal", "values": {"electron_barrier_eV": 0.78, "hole_barrier_eV": 4.5, "work_of_separation_J_per_m2": 2.32, "shortest_distance_across_A": 1.95, "interface_dipole_eV": 0.92}, "standard_errors": {}, "definitions": {"electron_barrier_eV": "The substrate's conduction edge less the Fermi level.", "hole_barrier_eV": "The Fermi level less the substrate's valence edge.", "work_of_separation_J_per_m2": "The energy to part the interface into two relaxed slabs, with the film still strained.", "shortest_distance_across_A": "The shortest distance between an atom of the substrate and one of the film.", "interface_dipole_eV": "How far joining raises the film's levels against the substrate's, from where a common vacuum level puts them."}, "search": ["the learned potential PET-MAD, with D3's dispersion, relaxed 32 placings of 2 pairs of endings, and has a work of separation of 2.35 J/m² for this one", "CaNb₂O₆ ends, before relaxing and in one cell of its face, in O₄, Nb₂O₂ at 0.5 Å, Ca₂ at 1.0 Å, Nb₂O₂ at 1.5 Å", "W ends, before relaxing and in one cell of its face, in W₃, W at 1.3 Å, W₃ at 2.5 Å"], "other_endings": ["in the same DFT with W ending in W, W₃ at 1.3 Å, W at 2.5 Å, which ranks 0.25 J/m² behind: electron barrier 1.07 eV, hole barrier 4.21 eV, dipole +0.02 eV and work of separation 2.03 J/m², with a bare work function of 4.44 eV for W and W–O nearest across (its joined cell's furthest atom, of O, moved 0.74 Å)"], "bonding": "shortest distance across 1.95 Å (W–O, the film's atom first); contacts within 1.17 times their covalent radii and 0.7 Å of both atoms' shortest: W–O 11.5 per nm² at 1.95–2.34 Å, W–Nb 1.3 per nm² at 2.81 Å", "structure": {"cell_A": [[5.206, 0.0, 0.0], [0.0, 14.981, 0.0], [0.0, 0.0, 46.08]], "symbols": "O O O O O O Nb Nb Ca Ca Nb Nb O O O O O O O O O O O O Nb Nb Ca Ca Nb Nb O O O O O O O O O O O O Nb Nb Ca Ca Nb Nb O O O O O O O O O O O O Nb Nb Ca Ca Nb Nb O O O O O O O O O O O O Nb Nb Ca Ca Nb Nb O O O O O O O O O O O O Nb Nb Ca Ca Nb Nb O O O O O O O O O O O O Nb Nb Ca Ca Nb Nb O O O O O O W W W W W W W W W W W W W W W W W W W W W W W W W W W W W W W W W W W W W W W W W W W W W W W W W W W W W W W W W W W W", "substrate_atoms": 126, "positions_from_the_learned_potential_A": [[2.27, 13.39, 7.01], [0.32, 1.59, 7.01], [3.01, 8.97, 7.25], [4.8, 6.01, 7.26], [4.85, 11.35, 7.45], [2.95, 3.64, 7.45], [1.14, 12.49, 8.04], [1.45, 2.49, 8.03], [1.3, 7.49, 8.02], [3.9, 14.98, 8.21], [3.77, 10.05, 8.43], [4.03, 4.93, 8.44], [2.17, 11.18, 8.95], [0.43, 3.8, 8.95], [0.38, 13.77, 9.05], [2.22, 1.21, 9.05], [0.05, 9.01, 9.1], [2.56, 5.98, 9.1], [5.18, 6.03, 9.95], [2.63, 8.95, 9.94], [4.76, 1.37, 10.07], [3.04, 13.61, 10.07], [3.14, 3.83, 10.35], [4.67, 11.15, 10.35], [1.46, 5.07, 10.65], [1.15, 9.91, 10.65], [1.3, 14.98, 10.86], [3.9, 7.49, 11.17], [4.15, 2.49, 11.33], [3.66, 12.5, 11.33], [0.61, 3.67, 11.69], [2.0, 11.31, 11.68], [2.09, 6.21, 11.87], [0.51, 8.78, 11.87], [2.68, 1.48, 12.04], [5.13, 13.5, 12.04], [2.54, 13.5, 12.81], [0.06, 1.48, 12.81], [3.09, 8.82, 12.97], [4.72, 6.16, 12.97], [4.56, 11.34, 13.22], [3.25, 3.64, 13.22], [1.04, 12.51, 13.5], [1.56, 2.47, 13.5], [1.3, 7.49, 13.71], [3.9, 0.0, 14.0], [3.64, 9.96, 14.22], [4.16, 5.02, 14.22], [1.96, 11.13, 14.5], [0.65, 3.85, 14.5], [0.49, 13.65, 14.75], [2.11, 1.33, 14.75], [5.15, 8.97, 14.9], [2.66, 6.01, 14.9], [0.06, 6.01, 15.68], [2.54, 8.97, 15.68], [4.72, 1.33, 15.83], [3.09, 13.65, 15.83], [3.25, 3.85, 16.08], [4.56, 11.13, 16.08], [1.56, 5.02, 16.37], [1.04, 9.96, 16.37], [1.3, 0.0, 16.58], [3.9, 7.49, 16.87], [4.16, 2.47, 17.09], [3.64, 12.51, 17.09], [0.65, 3.64, 17.37], [1.96, 11.34, 17.37], [2.11, 6.16, 17.62], [0.49, 8.82, 17.62], [2.66, 1.48, 17.77], [5.15, 13.5, 17.77], [2.54, 13.5, 18.55], [0.06, 1.48, 18.55], [3.09, 8.82, 18.7], [4.72, 6.16, 18.7], [4.56, 11.34, 18.95], [3.25, 3.64, 18.95], [1.04, 12.51, 19.23], [1.56, 2.47, 19.23], [1.3, 7.49, 19.45], [3.9, 0.0, 19.74], [3.64, 9.96, 19.95], [4.16, 5.02, 19.95], [1.96, 11.13, 20.24], [0.65, 3.85, 20.24], [0.49, 13.65, 20.49], [2.11, 1.33, 20.49], [5.15, 8.97, 20.64], [2.66, 6.01, 20.64], [0.06, 5.99, 21.46], [2.55, 8.97, 21.44], [4.67, 1.28, 21.74], [3.08, 13.64, 21.51], [3.24, 3.81, 21.82], [4.56, 11.14, 21.78], [1.55, 4.98, 22.09], [1.04, 9.96, 22.05], [1.36, 0.03, 22.26], [3.88, 7.49, 22.58], [4.12, 2.5, 22.91], [3.69, 12.54, 22.75], [0.62, 3.64, 23.17], [1.96, 11.33, 23.2], [2.14, 6.09, 23.38], [0.43, 8.85, 23.29], [2.63, 1.49, 23.7], [5.15, 13.57, 23.44], [2.51, 13.54, 24.17], [0.02, 1.63, 24.54], [3.01, 8.82, 24.45], [4.66, 6.4, 24.53], [4.62, 11.45, 24.58], [3.06, 3.74, 24.58], [1.11, 12.44, 24.85], [1.53, 2.59, 25.18], [1.29, 7.53, 25.01], [3.88, 14.97, 25.17], [3.73, 10.01, 25.56], [3.89, 5.13, 25.54], [2.24, 11.43, 26.27], [0.32, 4.08, 25.87], [0.37, 13.69, 26.06], [2.44, 1.33, 26.43], [0.18, 9.23, 26.03], [2.63, 6.32, 26.5], [0.03, 6.39, 39.07], [0.03, 8.88, 38.1], [2.64, 7.64, 37.88], [2.63, 5.13, 37.88], [0.03, 6.38, 36.71], [2.64, 6.39, 35.45], [1.33, 8.88, 35.46], [3.95, 8.88, 35.46], [0.04, 6.38, 34.19], [0.03, 8.88, 32.95], [2.64, 7.63, 32.95], [2.64, 5.14, 32.95], [0.04, 6.38, 31.64], [2.66, 6.39, 30.5], [1.32, 8.89, 30.48], [3.94, 8.89, 30.49], [0.09, 6.39, 29.03], [0.01, 8.91, 27.94], [2.68, 7.65, 28.15], [2.73, 5.1, 28.19], [0.03, 1.39, 39.07], [0.03, 3.89, 38.1], [2.64, 2.65, 37.88], [2.63, 0.13, 37.88], [0.03, 1.39, 36.71], [2.64, 1.39, 35.45], [1.33, 3.89, 35.46], [3.95, 3.89, 35.46], [0.04, 1.39, 34.19], [0.03, 3.89, 32.95], [2.64, 2.64, 32.95], [2.64, 0.14, 32.95], [0.04, 1.39, 31.64], [2.63, 1.4, 30.48], [1.35, 3.89, 30.47], [3.97, 3.88, 30.48], [0.01, 1.39, 29.03], [0.11, 3.89, 27.87], [2.64, 2.64, 28.08], [2.67, 0.11, 28.17], [0.03, 11.38, 39.07], [0.03, 13.88, 38.1], [2.64, 12.64, 37.88], [2.63, 10.12, 37.88], [0.03, 11.38, 36.71], [2.64, 11.38, 35.45], [1.33, 13.88, 35.46], [3.95, 13.87, 35.46], [0.04, 11.38, 34.19], [0.03, 13.88, 32.95], [2.64, 12.63, 32.95], [2.64, 10.13, 32.95], [0.03, 11.38, 31.65], [2.61, 11.39, 30.48], [1.32, 13.88, 30.48], [3.94, 13.88, 30.52], [5.17, 11.39, 29.06], [0.02, 13.86, 27.96], [2.64, 12.64, 28.13], [2.57, 10.12, 28.1]], "relaxed_positions_A": [[2.27, 13.39, 7.01], [0.32, 1.59, 7.01], [3.01, 8.97, 7.25], [4.8, 6.01, 7.26], [4.85, 11.35, 7.45], [2.95, 3.64, 7.45], [1.14, 12.49, 8.04], [1.45, 2.49, 8.03], [1.3, 7.49, 8.02], [3.9, 14.98, 8.21], [3.77, 10.05, 8.43], [4.03, 4.93, 8.44], [2.17, 11.18, 8.95], [0.43, 3.8, 8.95], [0.38, 13.77, 9.05], [2.22, 1.21, 9.05], [0.05, 9.01, 9.1], [2.56, 5.98, 9.1], [5.18, 6.03, 9.95], [2.63, 8.95, 9.94], [4.76, 1.37, 10.07], [3.04, 13.61, 10.07], [3.14, 3.83, 10.35], [4.67, 11.15, 10.35], [1.46, 5.07, 10.65], [1.15, 9.91, 10.65], [1.3, 14.98, 10.86], [3.9, 7.49, 11.17], [4.15, 2.49, 11.33], [3.66, 12.5, 11.33], [0.61, 3.67, 11.69], [2.0, 11.31, 11.68], [2.09, 6.21, 11.87], [0.51, 8.78, 11.87], [2.68, 1.48, 12.04], [5.13, 13.5, 12.04], [2.54, 13.5, 12.81], [0.06, 1.48, 12.81], [3.09, 8.82, 12.97], [4.72, 6.16, 12.97], [4.56, 11.34, 13.22], [3.25, 3.64, 13.22], [1.04, 12.51, 13.5], [1.56, 2.47, 13.5], [1.3, 7.49, 13.71], [3.9, 0.0, 14.0], [3.64, 9.96, 14.22], [4.16, 5.02, 14.22], [1.96, 11.13, 14.5], [0.65, 3.85, 14.5], [0.49, 13.65, 14.75], [2.11, 1.33, 14.75], [5.15, 8.97, 14.9], [2.66, 6.01, 14.9], [0.06, 6.01, 15.68], [2.54, 8.97, 15.68], [4.72, 1.33, 15.83], [3.09, 13.65, 15.83], [3.25, 3.85, 16.08], [4.56, 11.13, 16.08], [1.56, 5.02, 16.37], [1.04, 9.96, 16.37], [1.3, 0.0, 16.58], [3.9, 7.49, 16.87], [4.16, 2.47, 17.09], [3.64, 12.51, 17.09], [0.65, 3.64, 17.37], [1.96, 11.34, 17.37], [2.11, 6.16, 17.62], [0.49, 8.82, 17.62], [2.66, 1.48, 17.77], [5.15, 13.5, 17.77], [2.54, 13.5, 18.55], [0.06, 1.48, 18.55], [3.09, 8.82, 18.7], [4.72, 6.16, 18.7], [4.56, 11.34, 18.95], [3.25, 3.64, 18.95], [1.04, 12.51, 19.23], [1.56, 2.47, 19.23], [1.3, 7.49, 19.45], [3.9, 0.0, 19.74], [3.64, 9.96, 19.95], [4.16, 5.02, 19.95], [1.96, 11.13, 20.24], [0.65, 3.85, 20.24], [0.49, 13.65, 20.49], [2.11, 1.33, 20.49], [5.15, 8.97, 20.64], [2.66, 6.01, 20.64], [0.06, 6.0, 21.43], [2.54, 8.98, 21.42], [4.68, 1.29, 21.71], [3.08, 13.65, 21.49], [3.21, 3.8, 21.81], [4.57, 11.14, 21.78], [1.55, 4.98, 22.12], [1.04, 9.98, 22.08], [1.37, 0.05, 22.32], [3.88, 7.49, 22.6], [4.12, 2.48, 22.92], [3.7, 12.57, 22.76], [0.55, 3.7, 23.13], [1.98, 11.33, 23.17], [2.14, 6.12, 23.37], [0.43, 8.85, 23.29], [2.66, 1.47, 23.69], [5.16, 13.59, 23.43], [2.53, 13.56, 24.15], [0.05, 1.64, 24.51], [2.99, 8.84, 24.45], [4.66, 6.4, 24.54], [4.62, 11.48, 24.61], [3.0, 3.75, 24.57], [1.13, 12.43, 24.87], [1.55, 2.58, 25.25], [1.28, 7.53, 25.04], [3.93, 14.97, 25.19], [3.71, 10.03, 25.58], [3.87, 5.13, 25.56], [2.2, 11.41, 26.23], [0.28, 4.03, 25.88], [0.49, 13.73, 26.06], [2.5, 1.29, 26.39], [0.16, 9.21, 26.03], [2.59, 6.3, 26.47], [-0.0, 6.35, 39.09], [0.01, 8.85, 38.12], [2.62, 7.61, 37.9], [2.61, 5.09, 37.9], [0.01, 6.35, 36.73], [2.61, 6.35, 35.47], [1.3, 8.85, 35.48], [3.93, 8.85, 35.48], [0.01, 6.35, 34.2], [0.01, 8.85, 32.97], [2.61, 7.6, 32.97], [2.61, 5.1, 32.97], [0.01, 6.35, 31.63], [2.62, 6.35, 30.51], [1.3, 8.84, 30.49], [3.92, 8.85, 30.49], [0.03, 6.36, 29.03], [-0.02, 8.87, 27.94], [2.6, 7.6, 28.17], [2.69, 5.07, 28.18], [-0.0, 1.36, 39.09], [0.01, 3.86, 38.12], [2.62, 2.61, 37.9], [2.61, 0.1, 37.9], [0.01, 1.36, 36.73], [2.61, 1.36, 35.47], [1.3, 3.85, 35.48], [3.93, 3.85, 35.48], [0.01, 1.35, 34.2], [0.01, 3.85, 32.97], [2.61, 2.61, 32.97], [2.61, 0.11, 32.97], [0.03, 1.36, 31.64], [2.63, 1.37, 30.5], [1.32, 3.85, 30.47], [3.94, 3.86, 30.48], [0.0, 1.35, 29.05], [0.08, 3.84, 27.87], [2.57, 2.58, 28.08], [2.63, 0.06, 28.19], [-0.0, 11.34, 39.09], [0.01, 13.84, 38.12], [2.62, 12.6, 37.9], [2.61, 10.09, 37.9], [0.01, 11.34, 36.73], [2.61, 11.35, 35.47], [1.3, 13.84, 35.48], [3.93, 13.84, 35.48], [0.01, 11.34, 34.2], [0.01, 13.84, 32.97], [2.61, 12.59, 32.97], [2.61, 10.1, 32.97], [0.01, 11.34, 31.65], [2.59, 11.35, 30.49], [1.3, 13.85, 30.49], [3.92, 13.85, 30.53], [5.16, 11.37, 29.08], [0.03, 13.82, 27.97], [2.66, 12.59, 28.15], [2.53, 10.08, 28.13]], "largest_force_eV_per_A": 0.062}, "run_times": ["structure search with the learned potential PET-MAD and D3 (186 atoms): 385 s on 16 vCPUs (AMD EPYC).", "r²SCAN+rVV10 potentials and edges of a bulk crystal in our DFT code (36 atoms): 12 s on 16 vCPUs (AMD EPYC).", "HSE06 band edges of a bulk crystal in our DFT code (36 atoms): 21 s on 60 vCPUs (AMD EPYC).", "r²SCAN+rVV10 relaxation of a slab in our DFT code, 5 runs (60 to 186 atoms): 127 to 2,235 s each on 16 vCPUs (Intel Xeon).", "r²SCAN+rVV10 single point of a slab in our DFT code, 5 runs (60 to 186 atoms): 56 to 601 s each on 16 vCPUs (Intel Xeon)."]}